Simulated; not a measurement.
{"series": "Adsorption of OHx on bare C54-TiSi₂(001), beyond DFT", "what_changes": "the number of H", "about": "These values are gathered from the members' own records, and the series may have further members that aren't given here. A pair of members is compared in the methods that have both. The methods disagree on it if two put it in opposite orders, each by more than any stated margin, and it's otherwise too close to tell if one is within that margin. Signs are counted likewise. A percentage is null where the mean size is within the margin. Agreement between methods doesn't show that they're right.", "quantities": [{"quantity": "adsorption energy, in eV", "methods_and_checks": ["Plane-wave PAW DFT, with one adsorbate in a periodic slab's cell. A learned potential proposed the poses, r²SCAN+rVV10 relaxed the best, and the other functionals took its lowest structure, which they relaxed again on metals and left as it was elsewhere, so another form may be lower in them. Each value is for the lowest structure found in which the adsorbate stays whole, counted from the clean slab and the free adsorbate, and is negative for binding. A member that reacted in every start, or in effect in its lowest structure, is missing. Reactions weren't searched for and no barrier was calculated, so a member with no remark on a lower product may be only metastable too. Members can also differ in their cell, as each one's coverage shows, and unlike surfaces in their slab's thickness and in how fully they're ended. The methods beyond DFT are single points on r²SCAN+rVV10's structures. The RPA takes the whole slab and PBEsol's orbitals, and rSE adds renormalised single excitations. A CCSD(T)-corrected value is RPA+rSE's on the slab, or failing that r²SCAN+rVV10's, plus CCSD(T)'s difference from it on a capped cluster."], "members": [{"member": "O", "note": "0.6 per nm²; O bonded to the surface's Ti at 1.88 Å; counted from a metastable form of the clean slab; in r²SCAN+rVV10 its class is unchecked against measurements; in RPA its class is unchecked against measurements", "RPA": -6.3, "r²SCAN+rVV10": -6.91, "rev-vdW-DF2": -7.12, "optB88-vdW": -7.21, "RPBE": -6.51}, {"member": "OH", "note": "0.6 per nm²; O bonded to the surface's Ti at 1.82 Å; counted from a metastable form of the clean slab; in r²SCAN+rVV10 its class is unchecked against measurements; in RPA its class is unchecked against measurements", "RPA": -3.91, "r²SCAN+rVV10": -4.37, "rev-vdW-DF2": -4.48, "optB88-vdW": -4.46, "RPBE": -4.01}, {"member": "H2O", "note": "0.6 per nm²; O bonded to the surface's Ti at 2.20 Å; counted from a metastable form of the clean slab; in r²SCAN+rVV10 its class is unchecked against measurements; in RPA its class is unchecked against measurements", "RPA": -0.82, "r²SCAN+rVV10": -1.03, "rev-vdW-DF2": -0.93, "optB88-vdW": -0.97, "RPBE": -0.56}], "agreement": {"margin": 0.05, "all methods": {"on_each_member's_sign": {"agree": 3, "disagree": 0}, "on_each_pair's_order": {"agree": 3, "disagree": 0}}, "r²SCAN+rVV10 against RPA": {"on_each_member's_sign": {"agree": 3, "disagree": 0}, "on_each_pair's_order": {"agree": 3, "disagree": 0}, "mean_difference": -0.427, "mean_absolute_difference_as_percent_of_the_mean_size": 11.6, "mean_absolute_difference_in_changes_between_members_as_percent_of_their_mean_size": 7.3}, "rev-vdW-DF2 against RPA": {"on_each_member's_sign": {"agree": 3, "disagree": 0}, "on_each_pair's_order": {"agree": 3, "disagree": 0}, "mean_difference": -0.5, "mean_absolute_difference_as_percent_of_the_mean_size": 13.6, "mean_absolute_difference_in_changes_between_members_as_percent_of_their_mean_size": 13.0}, "optB88-vdW against RPA": {"on_each_member's_sign": {"agree": 3, "disagree": 0}, "on_each_pair's_order": {"agree": 3, "disagree": 0}, "mean_difference": -0.537, "mean_absolute_difference_as_percent_of_the_mean_size": 14.6, "mean_absolute_difference_in_changes_between_members_as_percent_of_their_mean_size": 13.9}, "RPBE against RPA": {"on_each_member's_sign": {"agree": 3, "disagree": 0}, "on_each_pair's_order": {"agree": 3, "disagree": 0}, "mean_difference": -0.0167, "mean_absolute_difference_as_percent_of_the_mean_size": 5.2, "mean_absolute_difference_in_changes_between_members_as_percent_of_their_mean_size": 8.6}}}]}